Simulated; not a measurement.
{"subject": "Diffusion of Cl along the Σ7 (321)[-111] symmetric tilt boundary of Mo (bcc)", "series": ["Solutes and the host's own atoms diffusing along the Σ7 (321)[-111] symmetric tilt boundary of Mo (bcc), in which the moving element changes", "Diffusion of Cl along grain boundaries of Mo (bcc), in which the boundary changes", "Diffusion of Cl along the Σ7 (321)[-111] symmetric tilt boundary of metals, in which the host changes"], "method": "Plane-wave PAW r²SCAN, at a cutoff of 450 eV, with no spin–orbit coupling, zero-point energy, tunnelling or entropy. The periodic cell has 150 sites and one defect, 9.3 Å from its images. Its size is fixed, as are the atoms at its second boundary, 12.9 Å away. The perfect crystal's cell has 128 sites, and meshes that are about as dense. A learned potential proposed the defect's forms and the hops between them, some of several atoms at once, within about 4.5 Å of the boundary. An optimiser of ours then relaxed on r²SCAN's forces the forms that might be lowest, and the forms and saddles of the lowest routes, aiming at 0.03 eV/Å, on 4 k-points and with a Gaussian smearing of 0.25 eV. Those runs had no spin. It passed by those of the host's hops that the potential, corrected by the case's DFT results, put about 0.3 eV or more under their route's top. For some lesser hop it found only a path that stays under the route's top, and no saddle. Hops in which atoms pass from site to site in a ring round the cell were left out. Each relaxed hop was traced from end to end, in steps that move no atom by more than about 1 Å, so a short one may have no points but its ends and its top. No frequencies were calculated. Each energy is a single point on 26 k-points, with a search for lower electronic states, extrapolated from a smearing of 0.15 eV. There the program solves a few k-points and interpolates to the rest, and the search's trials take a coarser mesh. The other methods are such single points on r²SCAN's deciding structures, on 26 k-points, scaled to their own volume of Mo: PBEsol (390 eV, lengths × 0.9932) and RPBE (390 eV, lengths × 1.008). Lengths, charges and moments are r²SCAN's. A route is a chain of hops that carries Cl on without end, at least partly along the named direction, and its migration barrier is its highest point over that defect's lowest form. A guest and its vacancy or extra atom travel together, within about half the cell's width, so routes on which they part are left out. Each activation energy counts from the lowest state in its own cell, so where the boundary binds the mover it can have a higher one than the crystal and still carry more. An activation energy adds the cost of forming that defect from the lowest state of Cl in the same cell, with the host's atoms taken from or given to the perfect crystal.", "known_errors": "In random cases without a gap, a second search, twice as hard and on another potential, changed the easiest direction's value by 0.03 eV on average (2% of the mean value), and by over 0.1 eV in 4 of 32, and the other direction's by 0.02 eV on average (1% of the mean value), and by over 0.1 eV in 3 of 32. In tests, mostly of metals' grain boundaries, a new search in a cell of about twice the area changed the easiest direction's value by 0.15 eV on average (8% of the mean value), and by over 0.1 eV in 7 of 12, and the other direction's by 0.13 eV on average (6% of the mean value), and by over 0.1 eV in 3 of 11. One ordered boundary or interface at 0 K isn't a real one, which is more disordered and has many routes.", "lab_check": "This sort missed its lab check, of activation energies in metals. Differences between guests in one metal were off by 0.41 eV, or 148% of their measured size. Differences between metals' self-diffusion were off by 0.50 eV, or 54% of their measured size. Most guests' measurements are of the triple product, which includes segregation, and were compared with the route's top over the guest in the perfect crystal. The median of three of our higher-energy boundaries stood for a polycrystal. Each was taken in its easiest direction, though a real polycrystal needs the harder ones too.", "clean_boundary": {"method": "r²SCAN", "crystal": "bcc", "sigma": 7, "disorientation_deg": 38.21, "energy_J_m2": 1.988, "excess_volume_A": 0.24, "work_of_separation_J_m2": 4.53, "roomiest_hole_radius_A": 2.08, "roomiest_hole_radius_in_the_bulk_A": 1.76, "repeat_in_coincidence_cells": 1, "found_by": "A search of 2,444 trials on interatomic potentials, ranked by the learned PET-MAD, varied the grains' slide, the boundary's number of atoms and its repeat, at the crystal's composition. r²SCAN relaxed the lowest candidates, and this is the lowest of those that ended soundly, or the simplest that ties with it."}, "in_the_perfect_crystal": [{"defect": "Cl on a site", "searched": {"PET-MAD": {"starts": 5, "forms": 1}, "r²SCAN": {"forms": 1}}, "forms": [{"form": "A", "Cl": {"neighbours_A": {"Mo": [2.49, 2.49, 2.49, 2.49]}, "next_atom_beyond_those_A": 2.77, "Voronoi_volume_A3": 15.7, "from_the_nearest_Mo_site_A": 0.47, "Bader_charge_e": -0.8}, "over_the_lowest_form_eV": {"r²SCAN": 0.0}}], "lowest_form_over_the_lowest_state_of_Cl_here_eV": {"r²SCAN": 0.0, "PBEsol": 0.0, "RPBE": 0.0}}, {"defect": "Cl in place of Mo, with one Mo vacancy", "not_calculated": "The learned potential put this defect's forms, and any routes that it found, over 1 eV above another's."}, {"defect": "Cl as an interstitial, or on a site beside an interstitial Mo atom", "searched": {"PET-MAD": {"starts": 42, "forms": 2, "paths": 99}, "r²SCAN": {"forms": 2, "paths": 4, "further_tops_looked_at": 4}}, "forms": [{"form": "A", "Cl": {"neighbours_A": {"Mo": [2.17, 2.17, 2.17, 2.17]}, "next_atom_beyond_those_A": 2.86, "Voronoi_volume_A3": 12.3, "from_the_nearest_Mo_site_A": 1.76, "Bader_charge_e": -0.99}, "over_the_lowest_form_eV": {"r²SCAN": 0.0}}], "lowest_form_over_the_lowest_state_of_Cl_here_eV": {"r²SCAN": 2.98, "PBEsol": 3.1, "RPBE": 2.92}, "main_hops": [{"hop": 1, "between_forms": ["A", "A"], "atoms_that_move_A": [["Cl", 1.11]], "Cl_at_the_top": {"neighbours_A": {"Mo": [2.15, 2.15, 2.17, 2.38, 2.4]}, "next_atom_beyond_those_A": 2.9, "Voronoi_volume_A3": 12.5, "Bader_charge_e": -0.99}, "top_over_its_two_ends_eV": {"r²SCAN": [0.09, 0.09]}, "top_over_the_lowest_form_eV": {"r²SCAN": 0.09}}], "lowest_route_in_any_direction": {"hops_in_a_repeat": 3, "repeat_A": 2.74, "highest_hop": 1, "migration_barrier_eV": {"r²SCAN": 0.09, "PBEsol": 0.06, "RPBE": 0.08}}}], "at_the_boundary": [{"defect": "Cl on a site", "searched": {"PET-MAD": {"starts": 26, "forms": 11}, "r²SCAN": {"forms": 4}}, "forms": [{"form": "A", "Cl": {"height_A": 0.44, "neighbours_A": {"Mo": [2.38, 2.4, 2.42, 2.43, 2.46]}, "next_atom_beyond_those_A": 3.25, "Voronoi_volume_A3": 16.2, "from_the_nearest_Mo_site_A": 0.96, "Bader_charge_e": -0.85}, "over_the_lowest_form_eV": {"r²SCAN": 0.0}}], "lowest_form_over_the_lowest_state_of_Cl_here_eV": {"r²SCAN": 0.25, "PBEsol": 0.29, "RPBE": 0.18}}, {"defect": "Cl in place of Mo, with one Mo vacancy", "searched": {"PET-MAD": {"starts": 292, "forms": 300, "paths": 1299}, "r²SCAN": {"forms": 41, "paths": 27, "further_tops_looked_at": 32}}, "forms": [{"form": "A", "Cl": {"height_A": 0.52, "neighbours_A": {"Mo": [2.37, 2.47, 2.5, 2.5, 2.65, 2.7, 3.05]}, "next_atom_beyond_those_A": 3.59, "Voronoi_volume_A3": 16.8, "from_the_nearest_Mo_site_A": 0.96, "Bader_charge_e": -0.86}, "emptiest_Mo_site_before_it_was_emptied": {"height_A": 0.54, "neighbours_A": {"Mo": [2.5, 2.57, 2.64, 2.73, 2.73, 2.73, 2.77, 2.94, 3.05, 3.05, 3.09, 3.14]}, "next_atom_beyond_those_A": 3.86, "Voronoi_volume_A3": 15.5}, "nearest_atom_to_that_site_now_A": 1.77, "Cl_to_that_A": 1.77, "over_the_lowest_form_eV": {"r²SCAN": 0.0}}, {"form": "B", "Cl": {"height_A": 0.52, "neighbours_A": {"Mo": [2.5, 2.52, 2.54, 2.59, 2.68]}, "next_atom_beyond_those_A": 3.36, "Voronoi_volume_A3": 19.4, "from_the_nearest_Mo_site_A": 1.48, "Bader_charge_e": -0.77}, "emptiest_Mo_site_before_it_was_emptied": {"height_A": 1.78, "neighbours_A": {"Mo": [2.5, 2.59, 2.65, 2.7, 2.73, 2.73, 2.76, 2.94, 3.05, 3.05, 3.1, 3.24]}, "next_atom_beyond_those_A": 3.7, "Voronoi_volume_A3": 15.7}, "nearest_atom_to_that_site_now_A": 1.58, "Cl_to_that_A": 1.58, "over_the_lowest_form_eV": {"r²SCAN": 0.32}}, {"form": "C", "Cl": {"height_A": 0.57, "neighbours_A": {"Mo": [2.45, 2.46, 2.47, 2.48, 2.64, 2.84, 2.87, 2.99]}, "next_atom_beyond_those_A": 3.11, "Voronoi_volume_A3": 15.1, "from_the_nearest_Mo_site_A": 0.35, "Bader_charge_e": -0.87}, "emptiest_Mo_site_before_it_was_emptied": {"height_A": 1.78, "neighbours_A": {"Mo": [2.5, 2.59, 2.65, 2.7, 2.73, 2.73, 2.76, 2.94, 3.05, 3.05, 3.1, 3.24]}, "next_atom_beyond_those_A": 3.7, "Voronoi_volume_A3": 15.7}, "nearest_atom_to_that_site_now_A": 2.17, "Cl_to_that_A": 4.57, "over_the_lowest_form_eV": {"r²SCAN": 1.4}}, {"form": "D", "Cl": {"height_A": 0.89, "neighbours_A": {"Mo": [2.5, 2.52, 2.63, 2.69, 2.88]}, "next_atom_beyond_those_A": 3.28, "Voronoi_volume_A3": 21.0, "from_the_nearest_Mo_site_A": 0.82, "Bader_charge_e": -0.74}, "emptiest_Mo_site_before_it_was_emptied": {"height_A": 2.04, "neighbours_A": {"Mo": [2.64, 2.66, 2.7, 2.72, 2.73, 2.73, 2.79, 2.81, 3.05, 3.09, 3.14, 3.18, 3.2]}, "next_atom_beyond_those_A": 3.9, "Voronoi_volume_A3": 15.7}, "nearest_atom_to_that_site_now_A": 2.34, "Cl_to_that_A": 2.34, "over_the_lowest_form_eV": {"r²SCAN": 1.42}}, {"form": "E", "Cl": {"height_A": 0.32, "neighbours_A": {"Mo": [2.33, 2.33, 2.41, 2.51, 2.59]}, "next_atom_beyond_those_A": 3.07, "Voronoi_volume_A3": 16.8, "from_the_nearest_Mo_site_A": 1.4, "Bader_charge_e": -0.82}, "emptiest_Mo_site_before_it_was_emptied": {"height_A": 1.78, "neighbours_A": {"Mo": [2.5, 2.59, 2.65, 2.7, 2.73, 2.73, 2.76, 2.94, 3.05, 3.05, 3.1, 3.24]}, "next_atom_beyond_those_A": 3.7, "Voronoi_volume_A3": 15.7}, "nearest_atom_to_that_site_now_A": 2.21, "Cl_to_that_A": 4.4, "over_the_lowest_form_eV": {"r²SCAN": 1.71}}, {"form": "F", "Cl": {"height_A": 2.49, "neighbours_A": {"Mo": [2.4, 2.48, 2.49, 2.71, 3.06, 3.11]}, "next_atom_beyond_those_A": 3.56, "Voronoi_volume_A3": 20.5, "from_the_nearest_Mo_site_A": 1.42, "Bader_charge_e": -0.77}, "emptiest_Mo_site_before_it_was_emptied": {"height_A": 2.04, "neighbours_A": {"Mo": [2.64, 2.66, 2.7, 2.72, 2.73, 2.73, 2.79, 2.81, 3.05, 3.09, 3.14, 3.18, 3.2]}, "next_atom_beyond_those_A": 3.9, "Voronoi_volume_A3": 15.7}, "nearest_atom_to_that_site_now_A": 2.18, "Cl_to_that_A": 2.18, "host_atoms_well_off_their_sites": 1, "over_the_lowest_form_eV": {"r²SCAN": 1.83}}, {"form": "G", "Cl": {"height_A": 0.66, "neighbours_A": {"Mo": [2.48, 2.53, 2.56, 2.6, 2.69]}, "next_atom_beyond_those_A": 3.11, "Voronoi_volume_A3": 18.5, "from_the_nearest_Mo_site_A": 0.79, "Bader_charge_e": -0.77}, "emptiest_Mo_site_before_it_was_emptied": {"height_A": 2.04, "neighbours_A": {"Mo": [2.64, 2.66, 2.7, 2.72, 2.73, 2.73, 2.79, 2.81, 3.05, 3.09, 3.14, 3.18, 3.2]}, "next_atom_beyond_those_A": 3.9, "Voronoi_volume_A3": 15.7}, "nearest_atom_to_that_site_now_A": 2.25, "Cl_to_that_A": 4.63, "over_the_lowest_form_eV": {"r²SCAN": 1.99}}, {"form": "H", "Cl": {"height_A": 1.76, "neighbours_A": {"Mo": [2.45, 2.53, 2.55, 2.68, 2.69, 2.71]}, "next_atom_beyond_those_A": 3.1, "Voronoi_volume_A3": 17.0, "from_the_nearest_Mo_site_A": 0.95, "Bader_charge_e": -0.8}, "emptiest_Mo_site_before_it_was_emptied": {"height_A": 2.9, "neighbours_A": {"Mo": [2.57, 2.66, 2.68, 2.73, 2.73, 2.73, 2.79, 2.92, 3.05, 3.1, 3.11, 3.15, 3.2, 3.34]}, "next_atom_beyond_those_A": 4.34, "Voronoi_volume_A3": 15.5}, "nearest_atom_to_that_site_now_A": 2.18, "Cl_to_that_A": 4.36, "host_atoms_well_off_their_sites": 1, "over_the_lowest_form_eV": {"r²SCAN": 1.99}}], "lowest_form_over_the_lowest_state_of_Cl_here_eV": {"r²SCAN": 0.85, "PBEsol": 0.96, "RPBE": 0.79}, "main_hops": [{"hop": 1, "between_forms": ["C", "E"], "atoms_that_move_A": [["Cl", 1.21]], "Cl_at_the_top": {"height_A": 0.15, "neighbours_A": {"Mo": [2.33, 2.34, 2.46, 2.53, 2.72]}, "next_atom_beyond_those_A": 3.02, "Voronoi_volume_A3": 16.6, "Bader_charge_e": -0.82}, "top_over_its_two_ends_eV": {"r²SCAN": [0.33, 0.02]}, "top_over_the_lowest_form_eV": {"r²SCAN": 1.73}}, {"hop": 2, "between_forms": ["E", "B"], "atoms_that_move_A": [["Mo", 2.68], ["Cl", 0.83]], "Cl_at_the_top": {"height_A": 0.62, "neighbours_A": {"Mo": [2.44, 2.45, 2.5, 2.52]}, "next_atom_beyond_those_A": 2.98, "Voronoi_volume_A3": 18.4, "Bader_charge_e": -0.78}, "top_over_its_two_ends_eV": {"r²SCAN": [0.52, 1.91]}, "top_over_the_lowest_form_eV": {"r²SCAN": 2.23}}, {"hop": 3, "between_forms": ["F", "H"], "atoms_that_move_A": [["Mo", 2.52], ["Cl", 1.43]], "Cl_at_the_top": {"height_A": 1.96, "neighbours_A": {"Mo": [2.43, 2.46, 2.47, 2.52]}, "next_atom_beyond_those_A": 2.91, "Voronoi_volume_A3": 17.1, "Bader_charge_e": -0.82}, "top_over_its_two_ends_eV": {"r²SCAN": [0.6, 0.44]}, "top_over_the_lowest_form_eV": {"r²SCAN": 2.43}}, {"hop": 4, "between_forms": ["one that isn't listed", "one that isn't listed"], "atoms_that_move_A": [["Mo", 2.61]], "Mo_at_the_top": {"height_A": 1.88, "neighbours_A": {"Mo": [2.43, 2.5, 2.53, 2.6, 2.82, 3.01, 3.01, 3.05]}, "next_atom_beyond_those_A": 3.4, "Voronoi_volume_A3": 17.7, "Bader_charge_e": -0.06}, "top_over_the_lowest_form_eV": {"r²SCAN": 2.44}}, {"hop": 5, "between_forms": ["G", "D"], "atoms_that_move_A": [["Mo", 2.67]], "Mo_at_the_top": {"height_A": 2.01, "neighbours_A": {"Mo": [2.47, 2.52, 2.69, 2.81, 2.96, 3.04, 3.05, 3.1]}, "next_atom_beyond_those_A": 3.16, "Voronoi_volume_A3": 19.0, "Bader_charge_e": 0.03}, "top_over_its_two_ends_eV": {"r²SCAN": [0.48, 1.05]}, "top_over_the_lowest_form_eV": {"r²SCAN": 2.47}}], "lowest_route_along_[-111]": {"hops_in_a_repeat": 7, "repeat_A": {"[-111]": 2.73, "[1-45]": 0.0}, "highest_hop": 2, "migration_barrier_eV": {"r²SCAN": 2.23, "PBEsol": 2.2, "RPBE": 1.99}}, "lowest_route_along_[1-45]": {"hops_in_a_repeat": 28, "repeat_A": {"[-111]": 0.91, "[1-45]": 6.81}, "highest_hop": 5, "migration_barrier_eV": {"r²SCAN": 2.47, "PBEsol": 2.46, "RPBE": 2.14}}}, {"defect": "Cl as an interstitial, or on a site beside an interstitial Mo atom", "searched": {"PET-MAD": {"starts": 225, "forms": 82, "paths": 834}, "r²SCAN": {"forms": 7, "paths": 8, "further_tops_looked_at": 16}}, "forms": [{"form": "A", "Cl": {"height_A": 0.51, "neighbours_A": {"Mo": [2.29, 2.32, 2.34, 2.49, 2.49, 2.52]}, "next_atom_beyond_those_A": 3.06, "Voronoi_volume_A3": 14.2, "from_the_nearest_Mo_site_A": 1.94, "Bader_charge_e": -0.95}, "over_the_lowest_form_eV": {"r²SCAN": 0.0}}, {"form": "B", "Cl": {"height_A": 0.71, "neighbours_A": {"Mo": [2.25, 2.27, 2.36, 2.4]}, "next_atom_beyond_those_A": 2.65, "Voronoi_volume_A3": 14.3, "from_the_nearest_Mo_site_A": 1.84, "Bader_charge_e": -0.94}, "over_the_lowest_form_eV": {"r²SCAN": 0.61}}, {"form": "C", "Cl": {"height_A": 1.65, "neighbours_A": {"Mo": [2.45, 2.45, 2.48, 2.56, 2.6, 2.78]}, "next_atom_beyond_those_A": 3.15, "Voronoi_volume_A3": 16.3, "from_the_nearest_Mo_site_A": 0.6, "Bader_charge_e": -0.83}, "Mo_atom_farthest_off_a_site": {"height_A": 0.6, "neighbours_A": {"Mo": [2.29, 2.4, 2.55, 2.64, 2.67, 2.73, 2.82]}, "next_atom_beyond_those_A": 2.97, "Voronoi_volume_A3": 14.9, "from_the_nearest_Mo_site_A": 1.63}, "Cl_to_that_A": 3.59, "host_atoms_well_off_their_sites": 1, "over_the_lowest_form_eV": {"r²SCAN": 2.32}}], "lowest_form_over_the_lowest_state_of_Cl_here_eV": {"r²SCAN": 0.0, "PBEsol": 0.0, "RPBE": 0.0}, "main_hops": [{"hop": 1, "between_forms": ["A", "B"], "atoms_that_move_A": [["Cl", 1.61]], "Cl_at_the_top": {"height_A": 0.71, "neighbours_A": {"Mo": [2.25, 2.27, 2.36, 2.4]}, "next_atom_beyond_those_A": 2.65, "Voronoi_volume_A3": 14.3, "Bader_charge_e": -0.94}, "top": "Its higher end, as no barrier was found between the two.", "top_over_its_two_ends_eV": {"r²SCAN": [0.61, 0.0]}, "top_over_the_lowest_form_eV": {"r²SCAN": 0.61}}, {"hop": 2, "between_forms": ["A", "B"], "atoms_that_move_A": [["Cl", 1.24]], "Cl_at_the_top": {"height_A": 0.65, "neighbours_A": {"Mo": [2.24, 2.26, 2.36, 2.49, 2.51]}, "next_atom_beyond_those_A": 2.92, "Voronoi_volume_A3": 14.4, "Bader_charge_e": -0.94}, "top_over_its_two_ends_eV": {"r²SCAN": [0.65, 0.04]}, "top_over_the_lowest_form_eV": {"r²SCAN": 0.65}}, {"hop": 3, "between_forms": ["A", "C"], "atoms_that_move_A": [["Mo", 2.68], ["Mo", 2.34], ["Cl", 2.04]], "Cl_at_the_top": {"height_A": 0.63, "neighbours_A": {"Mo": [2.3, 2.37, 2.37, 2.43, 2.57]}, "next_atom_beyond_those_A": 2.93, "Voronoi_volume_A3": 15.6, "Bader_charge_e": -0.89}, "top_over_its_two_ends_eV": {"r²SCAN": [3.15, 0.83]}, "top_over_the_lowest_form_eV": {"r²SCAN": 3.15}}, {"hop": 4, "between_forms": ["one that isn't listed", "C"], "atoms_that_move_A": [["Mo", 3.27], ["Cl", 1.29]], "Cl_at_the_top": {"height_A": 1.95, "neighbours_A": {"Mo": [2.43, 2.48, 2.5, 2.52, 2.59, 2.83, 3.02, 3.04]}, "next_atom_beyond_those_A": 3.28, "Voronoi_volume_A3": 15.5, "Bader_charge_e": -0.85}, "top_over_the_lowest_form_eV": {"r²SCAN": 3.15}}], "lowest_route_along_[-111]": {"hops_in_a_repeat": 2, "repeat_A": {"[-111]": 2.73, "[1-45]": 0.0}, "highest_hop": 2, "migration_barrier_eV": {"r²SCAN": 0.65, "PBEsol": 0.63, "RPBE": 0.58}}, "lowest_route_along_[1-45]": {"hops_in_a_repeat": 4, "repeat_A": {"[-111]": 1.82, "[1-45]": 6.81}, "highest_hop": 4, "migration_barrier_eV": {"r²SCAN": 3.15, "PBEsol": 3.12, "RPBE": 2.87}}}], "result": {"in the perfect crystal": {"carried_in_r²SCAN_by": "Cl as an interstitial, or on a site beside an interstitial Mo atom", "activation_energy_eV": {"r²SCAN": 3.07, "PBEsol": 3.16, "RPBE": 2.99}}, "along [-111]": {"carried_in_r²SCAN_by": "Cl as an interstitial, or on a site beside an interstitial Mo atom", "activation_energy_eV": {"r²SCAN": 0.65, "PBEsol": 0.63, "RPBE": 0.58}}, "along [1-45]": {"carried_in_r²SCAN_by": "Cl as an interstitial, or on a site beside an interstitial Mo atom", "activation_energy_eV": {"r²SCAN": 3.15, "PBEsol": 3.12, "RPBE": 2.87}}, "segregation_energy_eV_negative_if_bound": {"r²SCAN": -2.2, "PBEsol": -1.95, "RPBE": -1.86}, "easiest_top_over_the_lowest_state_in_the_perfect_crystal_eV": {"r²SCAN": -1.56, "PBEsol": -1.33, "RPBE": -1.28}, "easiest_direction_less_the_perfect_crystal_eV": {"r²SCAN": -2.42, "PBEsol": -2.54, "RPBE": -2.42}, "agreement": "The methods agree on the sign. In r²SCAN, PBEsol and RPBE the activation energy is lower along the boundary. They span 0.12 eV, or 5% of the largest.", "with_the_segregation_energy_counted": {"about": "That difference plus the segregation energy is the change in the activation energy of the flux of Cl, while it's dilute and in equilibrium with the perfect crystal. A strongly bound one soon fills its sites, and then gains less.", "easiest_direction_less_the_perfect_crystal_eV": {"r²SCAN": -4.63, "PBEsol": -4.49, "RPBE": -4.27}, "agreement": "The methods agree on the sign. In r²SCAN, PBEsol and RPBE that flux has a lower activation energy along the boundary. They span 0.36 eV, or 8% of the largest."}, "log10_rates": {"about": "The common logarithm of (kT/h) exp(−E/kT), per second, with that activation energy as E. The prefactor is assumed, and entropies and correlation are left out, so it may be off by a few powers of ten.", "at_100_C": {"easiest direction": {"r²SCAN": 4.1, "PBEsol": 4.4, "RPBE": 5.1, "spread": 1.0}, "perfect crystal": {"r²SCAN": -28.6, "PBEsol": -29.8, "RPBE": -27.5, "spread": 2.3}}, "at_400_C": {"easiest direction": {"r²SCAN": 8.3, "PBEsol": 8.4, "RPBE": 8.8, "spread": 0.5}, "perfect crystal": {"r²SCAN": -9.8, "PBEsol": -10.5, "RPBE": -9.2, "spread": 1.3}}}}, "structures": {"of": "Cl as an interstitial, or on a site beside an interstitial Mo atom, at the boundary, relaxed in r²SCAN", "cell_A": [[7.2764, 6.8065, 0.0], [-6.3669, 6.8065, 0.0], [0.0, 0.0, 25.7458]], "boundary_at_z_A": 12.87, "symbols": "Mo Mo Mo Mo Mo Mo Mo Mo Mo Mo Mo Mo Mo Mo Mo Mo Mo Mo Mo Mo Mo Mo Mo Mo Mo Mo Mo Mo Mo Mo Mo Mo Mo Mo Mo Mo Mo Mo Mo Mo Mo Mo Mo Mo Mo Mo Mo Mo Mo Mo Mo Mo Mo Mo Mo Mo Mo Mo Mo Mo Mo Mo Mo Mo Mo Mo Mo Mo Mo Mo Mo Mo Mo Mo Mo Mo Mo Mo Mo Mo Mo Mo Mo Mo Mo Mo Mo Mo Mo Mo Mo Mo Mo Mo Mo Mo Mo Mo Mo Mo Mo Mo Mo Mo Mo Mo Mo Mo Mo Mo Mo Mo Mo Mo Mo Mo Mo Mo Mo Mo Mo Mo Mo Mo Mo Mo Mo Mo Mo Mo Mo Mo Mo Mo Mo Mo Mo Mo Mo Mo Mo Mo Mo Mo Mo Mo Mo Mo Mo Mo Cl", "lowest_form_A": [[-1.8, 7.96, 0.54], [-2.78, 10.48, 0.94], [-3.6, 8.12, 23.96], [-3.68, 12.5, 25.0], [1.83, 1.16, 0.54], [0.86, 3.67, 0.94], [0.04, 1.31, 23.96], [-0.04, 5.7, 25.0], [0.92, 7.96, 0.54], [-0.05, 10.48, 0.94], [-0.87, 8.12, 23.96], [-0.95, 12.5, 25.0], [3.65, 7.96, 0.54], [2.68, 10.48, 0.94], [1.86, 8.12, 23.96], [1.78, 12.5, 25.0], [6.38, 7.96, 0.54], [5.41, 10.48, 0.94], [4.58, 8.12, 23.96], [4.51, 12.5, 25.0], [-3.64, 12.81, 2.03], [-3.65, 8.5, 2.88], [-1.82, 10.89, 3.61], [-2.75, 13.33, 4.51], [-2.74, 8.96, 5.33], [-3.64, 11.38, 6.15], [-3.64, 7.01, 7.02], [-1.79, 9.44, 7.83], [-2.71, 11.88, 8.63], [-2.71, 7.49, 9.52], [-3.56, 9.88, 10.18], [-1.83, 12.35, 11.04], [-1.76, 7.94, 12.08], [-3.67, 12.55, 13.47], [-2.63, 9.96, 14.15], [-1.82, 7.6, 14.96], [-1.82, 11.93, 15.82], [-3.66, 9.53, 16.58], [-2.74, 7.1, 17.45], [-2.73, 11.46, 18.29], [-1.83, 9.04, 19.1], [-1.82, 13.41, 19.95], [-3.64, 10.98, 20.82], [-2.73, 8.57, 21.59], [-2.74, 12.91, 22.45], [-1.83, 10.53, 23.42], [-0.01, 6.0, 2.03], [-0.01, 1.69, 2.88], [1.82, 4.08, 3.61], [0.89, 6.52, 4.51], [0.89, 2.15, 5.34], [-0.01, 4.57, 6.16], [-0.01, 0.21, 7.02], [1.81, 2.63, 7.82], [0.9, 5.06, 8.63], [0.91, 0.71, 9.54], [-0.02, 3.09, 10.42], [1.79, 5.58, 11.02], [1.85, 1.08, 12.12], [-0.06, 5.7, 13.43], [0.76, 3.13, 14.07], [1.78, 0.79, 14.96], [1.8, 5.14, 15.84], [-0.05, 2.72, 16.58], [0.9, 0.28, 17.44], [0.9, 4.66, 18.29], [1.81, 2.24, 19.1], [1.82, 6.6, 19.95], [-0.0, 4.17, 20.82], [0.91, 1.76, 21.59], [0.9, 6.1, 22.45], [1.81, 3.72, 23.42], [-0.92, 12.81, 2.03], [-0.92, 8.5, 2.88], [0.91, 10.89, 3.62], [-0.02, 13.32, 4.51], [-0.0, 8.96, 5.33], [-0.91, 11.38, 6.15], [-0.91, 7.02, 7.01], [0.91, 9.45, 7.88], [0.01, 11.86, 8.66], [0.01, 7.53, 9.53], [-0.86, 9.9, 10.45], [0.88, 12.33, 11.08], [0.94, 7.95, 12.13], [-0.94, 12.47, 13.4], [0.01, 9.95, 13.85], [0.89, 7.62, 14.95], [0.89, 11.92, 15.79], [-0.9, 9.52, 16.6], [-0.0, 7.1, 17.45], [0.0, 11.46, 18.28], [0.91, 9.04, 19.1], [0.91, 13.4, 19.95], [-0.91, 10.98, 20.82], [-0.0, 8.57, 21.59], [-0.01, 12.9, 22.45], [0.9, 10.53, 23.42], [1.81, 12.81, 2.03], [1.81, 8.5, 2.88], [3.64, 10.89, 3.62], [2.71, 13.32, 4.52], [2.72, 8.96, 5.35], [1.82, 11.38, 6.17], [1.82, 7.02, 7.01], [3.63, 9.45, 7.9], [2.73, 11.86, 8.68], [2.72, 7.53, 9.54], [1.83, 9.9, 10.52], [3.61, 12.31, 11.08], [3.68, 7.94, 12.13], [1.79, 12.46, 13.41], [2.72, 9.96, 13.85], [3.61, 7.63, 14.94], [3.62, 11.93, 15.79], [1.8, 9.54, 16.54], [2.72, 7.1, 17.45], [2.72, 11.46, 18.27], [3.63, 9.04, 19.09], [3.63, 13.4, 19.95], [1.82, 10.98, 20.82], [2.73, 8.57, 21.59], [2.72, 12.9, 22.45], [3.63, 10.53, 23.42], [4.54, 12.81, 2.03], [4.54, 8.5, 2.88], [6.36, 10.89, 3.62], [5.44, 13.32, 4.51], [5.44, 8.96, 5.35], [4.54, 11.38, 6.17], [4.54, 7.03, 7.02], [6.36, 9.45, 7.9], [5.46, 11.86, 8.67], [5.45, 7.51, 9.56], [4.56, 9.9, 10.51], [6.34, 12.32, 11.08], [6.42, 7.95, 12.13], [4.52, 12.48, 13.42], [5.43, 9.96, 13.87], [6.33, 7.59, 14.95], [6.34, 11.94, 15.82], [4.52, 9.54, 16.55], [5.45, 7.1, 17.44], [5.45, 11.46, 18.28], [6.35, 9.04, 19.1], [6.36, 13.41, 19.95], [4.55, 10.98, 20.82], [5.45, 8.57, 21.59], [5.45, 12.91, 22.45], [6.36, 10.53, 23.42], [2.3, 3.55, 12.36]], "top_of_the_easiest_route_A": [[-1.8, 7.96, 0.54], [-2.78, 10.48, 0.94], [-3.6, 8.12, 23.96], [-3.68, 12.5, 25.0], [1.83, 1.16, 0.54], [0.86, 3.67, 0.94], [0.04, 1.31, 23.96], [-0.04, 5.7, 25.0], [0.92, 7.96, 0.54], [-0.05, 10.48, 0.94], [-0.87, 8.12, 23.96], [-0.95, 12.5, 25.0], [3.65, 7.96, 0.54], [2.68, 10.48, 0.94], [1.86, 8.12, 23.96], [1.78, 12.5, 25.0], [6.38, 7.96, 0.54], [5.41, 10.48, 0.94], [4.58, 8.12, 23.96], [4.51, 12.5, 25.0], [-3.65, 12.81, 2.03], [-3.66, 8.5, 2.88], [-1.83, 10.89, 3.61], [-2.76, 13.32, 4.51], [-2.76, 8.96, 5.33], [-3.66, 11.38, 6.14], [-3.66, 7.0, 7.01], [-1.82, 9.44, 7.83], [-2.74, 11.88, 8.61], [-2.73, 7.49, 9.51], [-3.64, 9.85, 10.17], [-1.85, 12.34, 11.04], [-1.79, 7.93, 12.07], [-3.69, 12.63, 13.49], [-2.66, 9.92, 14.25], [-1.8, 7.58, 14.96], [-1.8, 11.95, 15.83], [-3.64, 9.52, 16.62], [-2.71, 7.1, 17.45], [-2.71, 11.47, 18.29], [-1.81, 9.05, 19.11], [-1.81, 13.41, 19.95], [-3.63, 10.98, 20.82], [-2.73, 8.57, 21.6], [-2.73, 12.91, 22.45], [-1.82, 10.53, 23.42], [-0.02, 6.0, 2.03], [-0.02, 1.69, 2.88], [1.8, 4.08, 3.61], [0.88, 6.52, 4.51], [0.87, 2.15, 5.34], [-0.03, 4.58, 6.15], [-0.03, 0.2, 7.02], [1.77, 2.62, 7.8], [0.88, 5.05, 8.63], [0.89, 0.71, 9.53], [-0.02, 3.09, 10.48], [1.73, 5.59, 11.02], [1.84, 1.1, 12.14], [-0.03, 5.66, 13.42], [0.87, 3.14, 14.02], [1.81, 0.78, 14.96], [1.82, 5.14, 15.84], [-0.01, 2.73, 16.54], [0.92, 0.29, 17.44], [0.92, 4.66, 18.29], [1.82, 2.24, 19.1], [1.83, 6.6, 19.95], [0.01, 4.18, 20.82], [0.91, 1.76, 21.59], [0.91, 6.1, 22.45], [1.81, 3.72, 23.42], [-0.92, 12.81, 2.03], [-0.93, 8.5, 2.88], [0.9, 10.89, 3.61], [-0.03, 13.32, 4.51], [-0.02, 8.96, 5.33], [-0.92, 11.38, 6.15], [-0.93, 7.01, 7.01], [0.9, 9.44, 7.87], [-0.01, 11.86, 8.66], [-0.01, 7.52, 9.51], [-0.84, 9.88, 10.4], [0.86, 12.33, 11.07], [0.92, 7.96, 12.13], [-0.91, 12.47, 13.44], [0.05, 9.94, 13.87], [0.91, 7.62, 14.96], [0.92, 11.92, 15.8], [-0.88, 9.53, 16.62], [0.01, 7.1, 17.46], [0.02, 11.47, 18.29], [0.92, 9.05, 19.11], [0.92, 13.4, 19.95], [-0.9, 10.98, 20.82], [0.01, 8.57, 21.59], [0.0, 12.91, 22.45], [0.9, 10.53, 23.42], [1.8, 12.81, 2.03], [1.8, 8.5, 2.88], [3.63, 10.88, 3.62], [2.7, 13.32, 4.51], [2.7, 8.96, 5.35], [1.8, 11.38, 6.16], [1.8, 7.02, 7.01], [3.61, 9.45, 7.9], [2.71, 11.85, 8.68], [2.71, 7.52, 9.54], [1.82, 9.9, 10.52], [3.59, 12.33, 11.07], [3.67, 7.95, 12.13], [1.8, 12.46, 13.4], [2.74, 9.95, 13.85], [3.65, 7.65, 14.97], [3.65, 11.93, 15.78], [1.82, 9.54, 16.55], [2.74, 7.11, 17.45], [2.74, 11.46, 18.28], [3.64, 9.05, 19.09], [3.65, 13.4, 19.95], [1.83, 10.98, 20.82], [2.74, 8.57, 21.59], [2.73, 12.9, 22.45], [3.63, 10.53, 23.42], [4.53, 12.81, 2.03], [4.53, 8.5, 2.88], [6.35, 10.89, 3.61], [5.42, 13.32, 4.51], [5.42, 8.96, 5.35], [4.53, 11.37, 6.17], [4.52, 7.02, 7.02], [6.33, 9.44, 7.89], [5.44, 11.85, 8.67], [5.44, 7.52, 9.54], [4.55, 9.91, 10.53], [6.32, 12.34, 11.07], [6.41, 7.94, 12.12], [4.53, 12.46, 13.4], [5.48, 9.94, 13.85], [6.37, 7.6, 14.93], [6.37, 11.94, 15.8], [4.55, 9.54, 16.54], [5.48, 7.11, 17.45], [5.47, 11.46, 18.28], [6.37, 9.04, 19.09], [6.38, 13.41, 19.95], [4.56, 10.98, 20.82], [5.46, 8.57, 21.59], [5.46, 12.91, 22.45], [6.36, 10.53, 23.42], [3.06, 3.87, 12.22]]}, "run_times": ["search for forms and paths on the learned potential PET-MAD, 32 runs (127 to 151 atoms): 3 to 2,077 s each on 8 vCPUs (AMD EPYC, Intel Xeon).", "search for forms and paths on the learned potential PET-MAD, 2 runs (149 to 151 atoms): 7,795 to 8,252 s each on 16 vCPUs (AMD EPYC).", "r²SCAN relaxations of forms, paths and saddles in the DFT code, 142 runs (128 to 151 atoms): 185 to 7,684 s each on 8 vCPUs (AMD EPYC, AMD EPYC 9755, Intel Xeon).", "r²SCAN single point, with a search for lower electronic states, in the DFT code, 21 runs (149 to 151 atoms): 39 to 52 s each on one H100.", "PBEsol stresses of the perfect crystal, for its lattice, in the DFT code (1 atoms): 5 s on 16 vCPUs (AMD EPYC).", "PBEsol single point, with a search for lower electronic states, in the DFT code, 11 runs (149 to 151 atoms): 23 to 38 s each on one H100.", "RPBE stresses of the perfect crystal, for its lattice, in the DFT code (1 atoms): 4 s on 16 vCPUs (AMD EPYC).", "RPBE single point, with a search for lower electronic states, in the DFT code, 11 runs (149 to 151 atoms): 24 to 33 s each on one H100.", "r²SCAN single point, with a search for lower electronic states, in the DFT code, 5 runs (128 to 150 atoms): 265 to 811 s each on 16 vCPUs (AMD EPYC, Intel Xeon).", "PBEsol single point, with a search for lower electronic states, in the DFT code, 3 runs (128 to 129 atoms): 278 to 486 s each on 16 vCPUs (Intel Xeon).", "RPBE single point, with a search for lower electronic states, in the DFT code, 3 runs (128 to 129 atoms): 209 to 418 s each on 16 vCPUs (AMD EPYC, Intel Xeon, Intel Xeon 6975P-C).", "PBEsol single point, with a search for lower electronic states, in the DFT code (128 atoms): 24 s on one H200.", "RPBE single point, with a search for lower electronic states, in the DFT code (128 atoms): 18 s on one H200."]}